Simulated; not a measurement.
{"formula": "Zr3Mn2Au", "space_group": "P4/mmm", "property": "magnetic ordering temperature, exchange couplings and magnons", "method": {"name": "r²SCAN linear response, with a classical Monte Carlo", "program": "The DFT code and UppASD 6.0.2"}, "notes": ["The spins are turned slightly, with all the electrons free to relax, and the energy is mapped on E = −Σ J e·e over pairs of unit vectors, so a positive J favours parallel spins.", "The Curie–Weiss temperature is much rougher than an ordering temperature, and can have the wrong sign where couplings compete.", "A coupling's neighbours are the number of such pairs that an atom of its first site has, on average.", "An element's sites are numbered as they come in the structure.", "The values leave out spin–orbit coupling.", "The remaining notes are on the crystal's structure and ground state.", "r²SCAN can give a metal moments that are too large, or that the real one lacks, and can choose the wrong order.", "r²SCAN's large moments on Mn made several metals' volumes over 5% too large in our tests."], "caution": "The crystal's structure or ground state is in some doubt; see the notes after the results.", "structure": {"cell": {"a": 3.145, "c": 11.689}, "sites": [["Zr", "1a", 0, 0, 0], ["Zr", "2g", 0, 0, 0.328], ["Mn", "2h", 0.5, 0.5, 0.1654], ["Au", "1d", 0.5, 0.5, 0.5]], "relaxed_in": "r²SCAN", "starting_structure": "a guess, made by putting other elements into a known structure and scaling its cell"}, "values": {"curie_temperature_K": 990, "mean_field_temperature_K": 1290, "curie_weiss_temperature_K": 1290, "model_keeps_the_order": true, "magnon_bandwidth_meV": 394, "spin_wave_stiffness_meV_Å2": 759, "exchange_stiffness_pJ_per_m": 12, "mean_spins_with_what_they_induce_μB": {"Mn": 2.35}, "chief_couplings": [{"pair": "Mn–Mn", "distance_Å": 3.14, "neighbours": 4, "J_meV": 45.0}, {"pair": "Mn–Mn", "distance_Å": 3.87, "neighbours": 1, "J_meV": 26.9}, {"pair": "Mn–Mn", "distance_Å": 4.45, "neighbours": 4, "J_meV": 10.8}, {"pair": "Mn–Mn", "distance_Å": 5.89, "neighbours": 4, "J_meV": -4.4}, {"pair": "Mn–Mn", "distance_Å": 6.29, "neighbours": 4, "J_meV": 16.2}, {"pair": "Mn–Mn", "distance_Å": 7.38, "neighbours": 4, "J_meV": 3.6}, {"pair": "Mn–Mn", "distance_Å": 9.0, "neighbours": 4, "J_meV": 1.2}]}, "ground_state": {"method": "r²SCAN", "program": "dft", "energy_above_hull_meV_per_atom": 96, "magnetic_order": "ferrimagnetic"}, "notes_on_the_results": {"notes": ["In this calculation it is a metal. The moments on Zr1 (0.83 μB) and Zr2 (0.69 μB) count as induced, and not as spins. Induced moments are by Hirshfeld's partitioning.", "All of one atom's couplings add up to: Mn +335 meV. The model fades them out between 12 and 24 Å, and each sum is of the faded ones, though the chief couplings are given whole.", "In the model this order is stable against every small turn, so no spiral, canting or other order lies lower.", "The magnons are from linear spin-wave theory without anisotropy. Their stiffness is the geometric mean of three principal values that run from 270 to 1300 meV Å². The higher magnons would be broadened by the electrons' spin flips.", "The response is on a k-mesh of 972 points, with a smearing of 0.1 eV.", "A metal's distant couplings converge slowly. In our test on 142 metals of up to 16 atoms, by the force theorem, a k-mesh 1.5 times as fine, with the couplings faded out by 36 Å, changed the mean-field temperature by a median 1%. It changed those stiffnesses and magnon speeds that we would give as values by a median 3%, and one in ten by over 14%, and it reversed the order's stability against small turns in 9 of the metals.", "The remaining notes are on the crystal's structure and ground state.", "The crystal's relaxation moved far from the starting structure."]}, "run_times": {"this_property": ["r²SCAN single point (6 atoms, 144 k-points, spin-polarised, light settings): 14 s on 4 vCPUs (Intel Xeon).", "r²SCAN single point with exchange couplings (6 atoms, 972 k-points, spin-polarised): 4.7 min on 8 vCPUs (Intel Xeon).", "UppASD, classical Heisenberg Monte Carlo temperature scan with the model's ground state and spin waves (2 spins and 984 couplings per cell, supercells of some thousands of spins): 10 min on 2 vCPUs (Intel Xeon).", "Together these used 59 vCPU-minutes."]}}